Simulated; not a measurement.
{"subject": "Diffusion of N as an interstitial along the Σ3 (112)[1-10] symmetric tilt boundary of Al3Sc (L12)", "series": ["Interstitials diffusing along the Σ3 (112)[1-10] symmetric tilt boundary of Al3Sc (L12), in which the moving element changes", "Diffusion of N as an interstitial along grain boundaries of Al3Sc (L12), in which the boundary changes"], "method": "Plane-wave PAW r²SCAN, at a cutoff of 510 eV, with no spin–orbit coupling, zero-point energy, tunnelling or entropy. The periodic cell has 240 sites and one defect, 13.6 Å from its images. Its size is fixed, as are the atoms at its second boundary, 12.8 Å away. The perfect crystal's cell has 108 sites, and meshes that are about as dense. A learned potential proposed the defect's forms and the hops between them, some of several atoms at once, within about 4.5 Å of the boundary. An optimiser of ours then relaxed on r²SCAN's forces the forms that might be lowest, and the forms and saddles of the lowest routes, aiming at 0.03 eV/Å, on 2 k-points and with a Gaussian smearing of 0.25 eV. Those runs had no spin. Hops in which atoms pass from site to site in a ring round the cell, or that take an antisite about half its width from the rest of the defect, were left out. Each relaxed hop was traced from end to end, in steps that move no atom by more than about 1 Å, so a short one may have no points but its ends and its top. No frequencies were calculated. Each energy is a single point on 15 k-points, with a search for lower electronic states, extrapolated from a smearing of 0.15 eV. There the program solves a few k-points and interpolates to the rest, and the search's trials take a coarser mesh. The other methods are such single points on r²SCAN's deciding structures, on 15 k-points, scaled to their own volume of Al3Sc: PBEsol (480 eV, lengths × 0.9961) and RPBE (480 eV, lengths × 1.0128). Lengths, charges and moments are r²SCAN's. A route is a chain of hops that carries N on without end, at least partly along the named direction, and its migration barrier is its highest point over that defect's lowest form. Each migration barrier counts from the lowest state in its own cell, so where the boundary binds the mover it can have a higher one than the crystal and still carry more.", "known_errors": "In random cases without a gap, a second search, twice as hard and on another potential, changed the easiest direction's value by 0.03 eV on average (2% of the mean value), and by over 0.1 eV in 4 of 32, and the other direction's by 0.02 eV on average (1% of the mean value), and by over 0.1 eV in 3 of 32. In tests, mostly of metals' grain boundaries, a new search in a cell of about twice the area changed the easiest direction's value by 0.15 eV on average (8% of the mean value), and by over 0.1 eV in 7 of 12, and the other direction's by 0.13 eV on average (6% of the mean value), and by over 0.1 eV in 3 of 11. One ordered boundary or interface at 0 K isn't a real one, which is more disordered and has many routes.", "lab_check": "Too few measurements could be compared to pass or fail our migration barriers in conducting compounds. The mean error of r²SCAN was 1.56 eV for 3 loosely measured activation energies of guests in films of TiN (205% of their size, with all of ours too high). Such measurements disagree widely, and a film may have open gaps between its grains.", "clean_boundary": {"method": "r²SCAN", "crystal": "L12", "sigma": 3, "disorientation_deg": 60.0, "energy_J_m2": 0.94, "excess_volume_A": 0.29, "roomiest_hole_radius_A": 2.17, "roomiest_hole_radius_in_the_bulk_A": 2.04, "repeat_in_coincidence_cells": 2, "found_by": "A search of 9,263 trials on interatomic potentials, ranked by the learned PET-MAD, varied the grains' slide, the boundary's number of atoms and its repeat, at the crystal's composition. r²SCAN relaxed the lowest candidates, and this is the lowest of those that ended soundly, or the simplest that ties with it. Another form lies within 3% of its energy.", "parted_faces": "That work of separation is to the faces that its cut leaves. "}, "in_the_perfect_crystal": [{"defect": "N as an interstitial", "searched": {"PET-MAD": {"starts": 25, "forms": 2, "paths": 14}, "r²SCAN": {"forms": 2, "paths": 2}}, "forms": [{"form": "A", "N": {"neighbours_A": {"Al": [2.02, 2.02, 2.02, 2.02], "Sc": [2.16, 2.16]}, "next_atom_beyond_those_A": 3.56, "Voronoi_volume_A3": 8.8, "Bader_charge_e": -2.69}, "over_the_lowest_form_eV": {"r²SCAN": 0.0}}, {"form": "B", "N": {"neighbours_A": {"Al": [1.83, 1.83, 1.84], "Sc": [2.06]}, "next_atom_beyond_those_A": 3.17, "Voronoi_volume_A3": 10.4, "Bader_charge_e": -2.44}, "over_the_lowest_form_eV": {"r²SCAN": 0.7}}], "main_hops": [{"hop": 1, "between_forms": ["B", "B"], "atoms_that_move_A": [["N", 1.68]], "N_at_the_top": {"neighbours_A": {"Al": [1.81, 1.81]}, "next_atom_beyond_those_A": 2.07, "Voronoi_volume_A3": 9.7, "Bader_charge_e": -2.6}, "top_over_its_two_ends_eV": {"r²SCAN": [0.22, 0.22]}, "top_over_the_lowest_form_eV": {"r²SCAN": 0.92}}, {"hop": 2, "between_forms": ["A", "B"], "atoms_that_move_A": [["N", 1.89]], "N_at_the_top": {"neighbours_A": {"Al": [1.79, 1.79]}, "next_atom_beyond_those_A": 2.12, "Voronoi_volume_A3": 10.3, "Bader_charge_e": -2.35}, "top_over_its_two_ends_eV": {"r²SCAN": [1.06, 0.36]}, "top_over_the_lowest_form_eV": {"r²SCAN": 1.06}}], "lowest_route_in_any_direction": {"hops_in_a_repeat": 3, "repeat_A": 4.09, "highest_hop": 2, "migration_barrier_eV": {"r²SCAN": 1.06, "PBEsol": 1.1, "RPBE": 0.9}}}], "at_the_boundary": [{"defect": "N as an interstitial", "searched": {"PET-MAD": {"starts": 174, "forms": 74, "paths": 971}, "r²SCAN": {"forms": 14, "paths": 17, "further_tops_looked_at": 31}}, "forms": [{"form": "A", "N": {"height_A": 1.8, "neighbours_A": {"Al": [1.95, 1.95, 2.02], "Sc": [2.16, 2.22, 2.39]}, "next_atom_beyond_those_A": 3.49, "Voronoi_volume_A3": 9.6}, "over_the_lowest_form_eV": {"r²SCAN": 0.0}}, {"form": "B", "N": {"height_A": 0.51, "neighbours_A": {"Al": [1.85, 1.86, 1.87], "Sc": [2.06]}, "next_atom_beyond_those_A": 3.25, "Voronoi_volume_A3": 11.1, "Bader_charge_e": -2.44}, "over_the_lowest_form_eV": {"r²SCAN": 0.14}}, {"form": "C", "N": {"height_A": 0.52, "neighbours_A": {"Al": [1.84, 1.84], "Sc": [2.01, 2.05]}, "next_atom_beyond_those_A": 3.29, "Voronoi_volume_A3": 11.5, "Bader_charge_e": -2.24}, "over_the_lowest_form_eV": {"r²SCAN": 0.14}}, {"form": "D", "N": {"height_A": 0.47, "neighbours_A": {"Al": [1.84, 1.85, 2.04], "Sc": [2.07, 2.26]}, "next_atom_beyond_those_A": 3.42, "Voronoi_volume_A3": 10.5}, "over_the_lowest_form_eV": {"r²SCAN": 0.45}}, {"form": "E", "N": {"height_A": 2.52, "neighbours_A": {"Al": [2.0, 2.01, 2.05, 2.08], "Sc": [2.18, 2.22]}, "next_atom_beyond_those_A": 3.55, "Voronoi_volume_A3": 9.2, "Bader_charge_e": -2.68}, "over_the_lowest_form_eV": {"r²SCAN": 0.52}}, {"form": "F", "N": {"height_A": 0.51, "neighbours_A": {"Al": [1.9, 1.9, 1.92], "Sc": [2.06]}, "next_atom_beyond_those_A": 2.97, "Voronoi_volume_A3": 11.5, "Bader_charge_e": -2.39}, "over_the_lowest_form_eV": {"r²SCAN": 0.57}}, {"form": "G", "N": {"height_A": 0.77, "neighbours_A": {"Al": [1.89, 1.92], "Sc": [2.05, 2.05]}, "next_atom_beyond_those_A": 3.11, "Voronoi_volume_A3": 11.5}, "over_the_lowest_form_eV": {"r²SCAN": 0.78}}, {"form": "H", "N": {"height_A": 1.77, "neighbours_A": {"Al": [1.87, 1.94], "Sc": [2.03, 2.11]}, "next_atom_beyond_those_A": 2.96, "Voronoi_volume_A3": 11.4, "Bader_charge_e": -2.21}, "over_the_lowest_form_eV": {"r²SCAN": 0.81}}, {"form": "I", "N": {"height_A": 1.18, "neighbours_A": {"Al": [1.88, 2.03], "Sc": [2.08]}, "next_atom_beyond_those_A": 2.31, "Voronoi_volume_A3": 11.1}, "over_the_lowest_form_eV": {"r²SCAN": 1.03}}, {"form": "J", "N": {"height_A": 2.12, "neighbours_A": {"Al": [1.86, 1.87, 1.98, 2.15]}, "next_atom_beyond_those_A": 2.43, "Voronoi_volume_A3": 9.7}, "over_the_lowest_form_eV": {"r²SCAN": 1.08}}, {"form": "K", "N": {"height_A": 2.04, "neighbours_A": {"Al": [1.81, 1.83, 1.89], "Sc": [2.11]}, "next_atom_beyond_those_A": 2.82, "Voronoi_volume_A3": 10.4, "Bader_charge_e": -2.46}, "over_the_lowest_form_eV": {"r²SCAN": 1.29}}], "main_hops": [{"hop": 1, "between_forms": ["C", "G"], "atoms_that_move_A": [["N", 1.67]], "N_at_the_top": {"height_A": 0.26, "neighbours_A": {"Al": [1.82, 2.23], "Sc": [2.01, 2.02]}, "next_atom_beyond_those_A": 2.54, "Voronoi_volume_A3": 11.3}, "top_over_its_two_ends_eV": {"r²SCAN": [1.0, 0.35]}, "top_over_the_lowest_form_eV": {"r²SCAN": 1.14}}, {"hop": 2, "between_forms": ["H", "H"], "atoms_that_move_A": [["N", 2.1]], "N_at_the_top": {"height_A": 2.28, "neighbours_A": {"Al": [1.9, 1.9], "Sc": [2.06, 2.13]}, "next_atom_beyond_those_A": 2.97, "Voronoi_volume_A3": 11.6, "Bader_charge_e": -2.19}, "top_over_its_two_ends_eV": {"r²SCAN": [0.43, 0.43]}, "top_over_the_lowest_form_eV": {"r²SCAN": 1.23}}, {"hop": 3, "between_forms": ["B", "B"], "atoms_that_move_A": [["N", 2.49]], "N_at_the_top": {"height_A": 0.52, "neighbours_A": {"Al": [1.89, 2.02, 2.03, 2.03, 2.03]}, "next_atom_beyond_those_A": 3.37, "Voronoi_volume_A3": 10.0, "Bader_charge_e": -2.81}, "top_over_its_two_ends_eV": {"r²SCAN": [1.1, 1.1]}, "top_over_the_lowest_form_eV": {"r²SCAN": 1.25}}, {"hop": 4, "between_forms": ["F", "I"], "atoms_that_move_A": [["N", 2.19]], "N_at_the_top": {"height_A": 1.08, "neighbours_A": {"Al": [1.85, 2.02], "Sc": [2.03]}, "next_atom_beyond_those_A": 2.5, "Voronoi_volume_A3": 12.1, "Bader_charge_e": -2.19}, "top_over_its_two_ends_eV": {"r²SCAN": [0.72, 0.26]}, "top_over_the_lowest_form_eV": {"r²SCAN": 1.29}}, {"hop": 5, "between_forms": ["J", "E"], "atoms_that_move_A": [["N", 2.34]], "N_at_the_top": {"height_A": 2.2, "neighbours_A": {"Al": [1.81, 1.83]}, "next_atom_beyond_those_A": 2.1, "Voronoi_volume_A3": 10.9, "Bader_charge_e": -2.28}, "top_over_its_two_ends_eV": {"r²SCAN": [0.39, 0.95]}, "top_over_the_lowest_form_eV": {"r²SCAN": 1.47}}, {"hop": 6, "between_forms": ["K", "J"], "atoms_that_move_A": [["N", 1.81]], "N_at_the_top": {"height_A": 2.13, "neighbours_A": {"Al": [1.83, 1.86, 2.02]}, "next_atom_beyond_those_A": 2.25, "Voronoi_volume_A3": 9.9}, "top_over_its_two_ends_eV": {"r²SCAN": [0.28, 0.49]}, "top_over_the_lowest_form_eV": {"r²SCAN": 1.57}}, {"hop": 7, "between_forms": ["D", "K"], "atoms_that_move_A": [["N", 2.29]], "N_at_the_top": {"height_A": 1.19, "neighbours_A": {"Al": [1.85, 1.91, 2.05, 2.09]}, "next_atom_beyond_those_A": 2.54, "Voronoi_volume_A3": 10.3}, "top_over_its_two_ends_eV": {"r²SCAN": [1.17, 0.33]}, "top_over_the_lowest_form_eV": {"r²SCAN": 1.62}}, {"hop": 8, "between_forms": ["H", "E"], "atoms_that_move_A": [["N", 2.21]], "N_at_the_top": {"height_A": 2.16, "neighbours_A": {"Al": [1.79, 1.82], "Sc": [2.02]}, "next_atom_beyond_those_A": 2.63, "Voronoi_volume_A3": 11.6, "Bader_charge_e": -2.25}, "top_over_its_two_ends_eV": {"r²SCAN": [0.91, 1.19]}, "top_over_the_lowest_form_eV": {"r²SCAN": 1.71}}], "lowest_route_along_[1-10]": {"hops_in_a_repeat": 12, "repeat_A": {"[1-10]": 11.56, "[11-1]": 0.0}, "highest_hop": 4, "migration_barrier_eV": {"r²SCAN": 1.29, "PBEsol": 1.23, "RPBE": 1.12}}, "lowest_route_along_[11-1]": {"hops_in_a_repeat": 6, "repeat_A": {"[1-10]": 0.0, "[11-1]": 7.08}, "highest_hop": 8, "migration_barrier_eV": {"r²SCAN": 1.71, "PBEsol": 1.72, "RPBE": 1.47}}}], "result": {"in the perfect crystal": {"migration_barrier_eV": {"r²SCAN": 1.06, "PBEsol": 1.1, "RPBE": 0.9}}, "along [1-10]": {"migration_barrier_eV": {"r²SCAN": 1.29, "PBEsol": 1.23, "RPBE": 1.12}}, "along [11-1]": {"migration_barrier_eV": {"r²SCAN": 1.71, "PBEsol": 1.72, "RPBE": 1.47}}, "segregation_energy_eV_negative_if_bound": {"r²SCAN": -0.98, "PBEsol": -0.88, "RPBE": -0.84}, "easiest_top_over_the_lowest_state_in_the_perfect_crystal_eV": {"r²SCAN": 0.31, "PBEsol": 0.35, "RPBE": 0.28}, "easiest_direction_less_the_perfect_crystal_eV": {"r²SCAN": 0.23, "PBEsol": 0.13, "RPBE": 0.22}, "agreement": "The methods agree on the sign. In r²SCAN, PBEsol and RPBE the migration barrier is higher along the boundary. They span 0.10 eV, or 43% of the largest.", "with_the_segregation_energy_counted": {"about": "That difference plus the segregation energy is the change in the activation energy of the flux that this defect carries, while it's dilute and in equilibrium with the perfect crystal. A strongly bound one soon fills its sites, and then gains less. Another defect may carry more.", "easiest_direction_less_the_perfect_crystal_eV": {"r²SCAN": -0.75, "PBEsol": -0.75, "RPBE": -0.62}, "agreement": "The methods agree on the sign. In r²SCAN, PBEsol and RPBE that flux has a lower activation energy along the boundary. They span 0.13 eV, or 17% of the largest."}, "log10_rates": {"about": "The common logarithm of (kT/h) exp(−E/kT), per second, with that migration barrier as E. The prefactor is assumed, and entropies and correlation are left out, so it may be off by a few powers of ten. It's for a defect that is already there.", "at_100_C": {"easiest direction": {"r²SCAN": -4.5, "PBEsol": -3.7, "RPBE": -2.2, "spread": 2.3}, "perfect crystal": {"r²SCAN": -1.4, "PBEsol": -2.0, "RPBE": 0.7, "spread": 2.7}}, "at_400_C": {"easiest direction": {"r²SCAN": 3.5, "PBEsol": 3.9, "RPBE": 4.8, "spread": 1.3}, "perfect crystal": {"r²SCAN": 5.2, "PBEsol": 4.9, "RPBE": 6.4, "spread": 1.5}}}}, "structures": {"of": "N as an interstitial, at the boundary, relaxed in r²SCAN", "cell_A": [[11.5587, 7.0782, 0.0], [-11.5587, 7.0782, 0.0], [0.0, 0.0, 25.6101]], "boundary_at_z_A": 12.81, "symbols": "Sc Al Al Al Al Sc Sc Al Al Al Al Al Sc Sc Al Al Al Al Al Al Sc Al Al Al Al Sc Sc Al Al Al Al Al Sc Sc Al Al Al Al Al Al Al Al Sc Sc Al Al Al Al Al Al Sc Sc Al Al Al Al Sc Al Al Sc Al Al Al Al Al Al Sc Sc Al Al Al Al Sc Al Al Sc Al Al Al Al Sc Sc Al Al Al Al Al Al Sc Al Al Al Al Sc Sc Al Al Al Al Al Al Al Sc Sc Al Al Al Al Al Al Sc Sc Al Al Al Al Sc Al Al Sc Al Al Al Al Al Al Sc Sc Al Al Al Al Sc Al Al Sc Al Al Al Al Al Al Sc Sc Al Al Al Al Al Al Sc Sc Al Al Al Al Sc Al Al Sc Al Al Al Al Al Al Sc Sc Al Al Al Al Sc Al Al Sc Al Al Al Al Sc Sc Al Al Al Al Al Al Sc Al Al Al Al Sc Sc Al Al Al Al Al Al Al Sc Sc Al Al Al Al Al Al Sc Sc Al Al Al Al Sc Al Al Sc Al Al Al Al Al Al Sc Sc Al Al Al Al Sc Al Al Sc Al Al Al Al N", "lowest_form_A": [[0.0, 2.24, 0.12], [4.39, 4.61, 0.35], [7.17, 4.61, 0.35], [1.48, 4.7, 0.42], [10.07, 4.7, 0.42], [2.96, 2.21, 0.86], [8.6, 2.21, 0.86], [5.78, 2.12, 0.87], [1.39, 7.02, 1.83], [10.17, 7.02, 1.83], [7.18, 6.94, 1.86], [4.37, 6.94, 1.86], [2.88, 4.8, 23.65], [8.68, 4.8, 23.65], [5.78, 4.84, 23.7], [0.0, 4.73, 23.75], [10.0, 0.05, 24.72], [7.21, 0.09, 24.72], [4.35, 0.09, 24.72], [1.56, 0.05, 24.72], [0.0, 9.32, 0.12], [4.39, 11.69, 0.35], [7.17, 11.69, 0.35], [1.48, 11.78, 0.42], [10.07, 11.78, 0.42], [2.96, 9.29, 0.86], [8.6, 9.29, 0.86], [5.78, 9.2, 0.87], [1.39, 14.1, 1.83], [10.17, 14.1, 1.83], [7.18, 14.02, 1.86], [4.37, 14.02, 1.86], [2.88, 11.88, 23.65], [8.68, 11.88, 23.65], [5.78, 11.91, 23.7], [0.0, 11.81, 23.75], [10.0, 7.13, 24.72], [7.21, 7.17, 24.72], [4.35, 7.17, 24.72], [1.56, 7.13, 24.72], [8.66, 4.57, 2.75], [2.9, 4.57, 2.75], [5.78, 4.56, 2.78], [0.0, 4.61, 2.78], [1.42, 2.22, 3.41], [10.14, 2.22, 3.41], [7.23, 2.2, 3.47], [4.34, 2.2, 3.47], [0.0, 6.98, 4.35], [5.78, 6.96, 4.36], [8.68, 6.96, 4.36], [2.89, 6.96, 4.36], [1.45, 4.62, 5.22], [10.12, 4.62, 5.22], [7.23, 4.61, 5.23], [4.34, 4.6, 5.23], [0.01, 2.25, 5.98], [8.68, 2.25, 5.99], [2.89, 2.25, 5.99], [5.78, 2.23, 6.0], [4.33, 6.94, 6.86], [7.24, 6.95, 6.86], [10.13, 6.96, 6.87], [1.44, 6.96, 6.87], [0.01, 4.61, 7.76], [5.79, 4.58, 7.75], [2.9, 4.6, 7.77], [8.68, 4.6, 7.76], [7.24, 2.21, 8.47], [4.34, 2.21, 8.48], [10.13, 2.23, 8.48], [1.44, 2.24, 8.49], [5.79, 6.94, 9.33], [8.67, 6.95, 9.38], [2.91, 6.94, 9.38], [0.01, 6.98, 9.41], [1.5, 4.69, 10.4], [10.07, 4.69, 10.37], [7.21, 4.65, 10.48], [4.37, 4.65, 10.48], [8.69, 2.26, 10.85], [2.89, 2.26, 10.87], [5.8, 2.23, 10.88], [-0.0, 2.36, 10.98], [1.56, 7.02, 11.92], [4.37, 7.0, 11.9], [7.22, 6.98, 11.91], [10.0, 7.02, 11.92], [0.06, 4.78, 13.04], [7.18, 2.46, 13.16], [4.43, 2.45, 13.14], [10.08, 2.36, 13.22], [1.48, 2.32, 13.23], [8.62, 4.86, 13.66], [3.02, 4.89, 13.6], [5.83, 4.98, 13.66], [10.2, 0.03, 14.66], [1.37, 0.03, 14.62], [4.36, 0.14, 14.65], [7.19, 0.14, 14.66], [2.9, 2.56, 15.53], [8.66, 2.51, 15.55], [5.77, 2.53, 15.58], [-0.04, 2.44, 15.59], [10.13, 4.86, 16.23], [1.36, 4.89, 16.15], [4.36, 4.89, 16.28], [7.23, 4.88, 16.28], [-0.01, 0.09, 17.17], [5.76, 0.13, 17.15], [2.87, 0.14, 17.14], [8.66, 0.12, 17.16], [10.11, 2.46, 18.03], [1.44, 2.46, 18.04], [4.33, 2.48, 18.05], [7.22, 2.48, 18.04], [0.0, 4.82, 18.76], [2.89, 4.81, 18.78], [8.68, 4.83, 18.8], [5.78, 4.85, 18.81], [7.22, 0.14, 19.67], [4.32, 0.13, 19.66], [1.44, 0.12, 19.67], [10.11, 0.12, 19.67], [-0.01, 2.46, 20.55], [5.78, 2.49, 20.56], [8.66, 2.48, 20.58], [2.89, 2.47, 20.56], [4.33, 4.86, 21.28], [7.23, 4.86, 21.28], [1.43, 4.84, 21.28], [10.13, 4.84, 21.29], [5.78, 0.13, 22.14], [2.9, 0.13, 22.19], [8.65, 0.13, 22.19], [-0.0, 0.1, 22.21], [10.06, 2.38, 23.18], [1.49, 2.38, 23.18], [4.36, 2.42, 23.29], [7.2, 2.42, 23.29], [8.66, 11.65, 2.75], [2.9, 11.65, 2.74], [5.78, 11.64, 2.78], [0.0, 11.69, 2.78], [1.42, 9.3, 3.41], [10.14, 9.3, 3.41], [7.23, 9.28, 3.47], [4.34, 9.28, 3.47], [0.0, 14.06, 4.35], [5.78, 14.04, 4.36], [8.68, 14.04, 4.36], [2.89, 14.04, 4.36], [1.45, 11.69, 5.22], [10.12, 11.69, 5.23], [7.23, 11.68, 5.23], [4.34, 11.68, 5.23], [0.0, 9.33, 5.98], [8.68, 9.32, 5.99], [2.89, 9.32, 5.98], [5.78, 9.31, 6.0], [4.33, 14.02, 6.86], [7.24, 14.02, 6.86], [10.13, 14.04, 6.87], [1.45, 14.04, 6.88], [0.01, 11.69, 7.75], [5.79, 11.66, 7.75], [2.9, 11.68, 7.76], [8.67, 11.68, 7.77], [7.23, 9.29, 8.46], [4.33, 9.29, 8.46], [10.13, 9.32, 8.48], [1.44, 9.31, 8.47], [5.79, 14.02, 9.34], [8.67, 14.02, 9.4], [2.92, 14.02, 9.38], [0.01, 14.06, 9.42], [1.5, 11.76, 10.36], [10.08, 11.76, 10.41], [7.21, 11.73, 10.5], [4.36, 11.73, 10.48], [8.67, 9.34, 10.84], [2.89, 9.34, 10.84], [5.78, 9.32, 10.88], [0.01, 9.42, 10.95], [1.59, 14.05, 11.9], [4.37, 14.05, 11.92], [7.22, 14.06, 11.92], [10.02, 14.08, 11.94], [0.0, 11.91, 12.92], [7.16, 9.54, 13.15], [4.39, 9.55, 13.15], [10.04, 9.44, 13.22], [1.49, 9.47, 13.21], [8.61, 11.93, 13.68], [2.96, 11.94, 13.67], [5.79, 12.04, 13.67], [10.16, 7.11, 14.63], [1.4, 7.2, 14.62], [4.41, 7.22, 14.66], [7.2, 7.22, 14.67], [2.9, 9.59, 15.55], [8.64, 9.59, 15.56], [5.77, 9.6, 15.58], [-0.0, 9.56, 15.59], [10.09, 11.94, 16.25], [1.42, 11.94, 16.22], [4.33, 11.97, 16.28], [7.21, 11.96, 16.27], [-0.02, 7.19, 17.14], [5.78, 7.2, 17.16], [2.88, 7.18, 17.14], [8.67, 7.2, 17.17], [10.09, 9.54, 18.05], [1.44, 9.54, 18.03], [4.33, 9.55, 18.03], [7.22, 9.55, 18.04], [-0.0, 11.9, 18.79], [2.88, 11.91, 18.79], [8.67, 11.91, 18.8], [5.77, 11.93, 18.8], [7.23, 7.21, 19.67], [4.32, 7.2, 19.66], [1.44, 7.18, 19.66], [10.11, 7.2, 19.68], [-0.0, 9.54, 20.55], [5.77, 9.57, 20.56], [8.66, 9.55, 20.58], [2.89, 9.55, 20.56], [4.32, 11.94, 21.27], [7.22, 11.94, 21.28], [1.43, 11.92, 21.28], [10.12, 11.92, 21.28], [5.78, 7.21, 22.14], [2.9, 7.2, 22.19], [8.65, 7.21, 22.19], [0.0, 7.18, 22.2], [10.06, 9.46, 23.18], [1.49, 9.46, 23.18], [4.36, 9.49, 23.29], [7.2, 9.5, 23.29], [1.51, 3.7, 14.61]], "top_of_the_easiest_route_A": [[0.0, 2.24, 0.12], [4.39, 4.61, 0.35], [7.17, 4.61, 0.35], [1.48, 4.7, 0.42], [10.07, 4.7, 0.42], [2.96, 2.21, 0.86], [8.6, 2.21, 0.86], [5.78, 2.12, 0.87], [1.39, 7.02, 1.83], [10.17, 7.02, 1.83], [7.18, 6.94, 1.86], [4.37, 6.94, 1.86], [2.88, 4.8, 23.65], [8.68, 4.8, 23.65], [5.78, 4.84, 23.7], [0.0, 4.73, 23.75], [10.0, 0.05, 24.72], [7.21, 0.09, 24.72], [4.35, 0.09, 24.72], [1.56, 0.05, 24.72], [0.0, 9.32, 0.12], [4.39, 11.69, 0.35], [7.17, 11.69, 0.35], [1.48, 11.78, 0.42], [10.07, 11.78, 0.42], [2.96, 9.29, 0.86], [8.6, 9.29, 0.86], [5.78, 9.2, 0.87], [1.39, 14.1, 1.83], [10.17, 14.1, 1.83], [7.18, 14.02, 1.86], [4.37, 14.02, 1.86], [2.88, 11.88, 23.65], [8.68, 11.88, 23.65], [5.78, 11.91, 23.7], [0.0, 11.81, 23.75], [10.0, 7.13, 24.72], [7.21, 7.17, 24.72], [4.35, 7.17, 24.72], [1.56, 7.13, 24.72], [8.66, 4.58, 2.74], [2.9, 4.58, 2.74], [5.78, 4.56, 2.77], [0.0, 4.62, 2.77], [1.42, 2.22, 3.41], [10.14, 2.22, 3.4], [7.23, 2.2, 3.47], [4.34, 2.2, 3.47], [0.0, 6.99, 4.34], [5.78, 6.97, 4.34], [8.69, 6.97, 4.35], [2.88, 6.97, 4.35], [1.44, 4.62, 5.2], [10.13, 4.63, 5.22], [7.24, 4.61, 5.2], [4.34, 4.62, 5.2], [0.01, 2.27, 5.98], [8.68, 2.26, 5.98], [2.89, 2.26, 5.99], [5.78, 2.24, 6.0], [4.33, 6.97, 6.82], [7.25, 6.97, 6.84], [10.14, 6.98, 6.87], [1.43, 6.98, 6.84], [-0.01, 4.63, 7.74], [5.81, 4.63, 7.64], [2.88, 4.62, 7.69], [8.68, 4.62, 7.74], [7.23, 2.24, 8.47], [4.33, 2.25, 8.5], [10.14, 2.26, 8.47], [1.44, 2.28, 8.52], [5.8, 6.97, 9.29], [8.67, 6.96, 9.38], [2.9, 6.96, 9.31], [-0.02, 6.99, 9.39], [1.48, 4.76, 10.33], [10.09, 4.7, 10.36], [7.24, 4.65, 10.42], [4.5, 4.61, 10.08], [8.69, 2.28, 10.84], [2.93, 2.47, 10.95], [5.82, 2.21, 10.91], [0.01, 2.39, 10.96], [1.42, 7.08, 11.91], [4.26, 6.66, 11.82], [7.15, 6.93, 11.92], [9.97, 7.02, 11.93], [-0.05, 4.81, 12.92], [7.18, 2.5, 13.16], [4.42, 2.3, 13.24], [10.08, 2.37, 13.22], [1.43, 2.33, 13.27], [8.62, 4.86, 13.69], [2.95, 4.78, 13.63], [5.82, 4.93, 13.82], [10.16, 0.03, 14.62], [1.38, 0.03, 14.65], [4.37, 0.07, 14.7], [7.17, 0.13, 14.66], [2.89, 2.46, 15.58], [8.66, 2.49, 15.56], [5.78, 2.5, 15.62], [-0.02, 2.44, 15.62], [10.14, 4.84, 16.23], [1.41, 4.83, 16.22], [4.33, 4.85, 16.3], [7.24, 4.86, 16.31], [-0.0, 0.08, 17.18], [5.77, 0.1, 17.18], [2.88, 0.09, 17.19], [8.67, 0.1, 17.16], [10.11, 2.44, 18.03], [1.44, 2.44, 18.05], [4.33, 2.45, 18.05], [7.23, 2.45, 18.05], [-0.01, 4.81, 18.79], [2.88, 4.82, 18.8], [8.68, 4.82, 18.81], [5.78, 4.83, 18.82], [7.23, 0.12, 19.67], [4.32, 0.12, 19.68], [1.44, 0.1, 19.69], [10.12, 0.1, 19.68], [-0.0, 2.46, 20.56], [5.78, 2.48, 20.57], [8.66, 2.46, 20.58], [2.89, 2.46, 20.58], [4.33, 4.85, 21.28], [7.23, 4.85, 21.28], [1.43, 4.83, 21.29], [10.13, 4.83, 21.29], [5.78, 0.12, 22.15], [2.9, 0.12, 22.2], [8.65, 0.12, 22.19], [-0.0, 0.1, 22.22], [10.06, 2.38, 23.18], [1.49, 2.38, 23.18], [4.36, 2.42, 23.29], [7.2, 2.42, 23.29], [8.66, 11.65, 2.74], [2.9, 11.66, 2.75], [5.78, 11.64, 2.78], [0.0, 11.7, 2.78], [1.42, 9.31, 3.41], [10.14, 9.3, 3.4], [7.23, 9.28, 3.47], [4.34, 9.28, 3.46], [0.01, 14.07, 4.35], [5.78, 14.05, 4.35], [8.67, 14.05, 4.35], [2.89, 14.05, 4.36], [1.45, 11.71, 5.23], [10.12, 11.7, 5.22], [7.23, 11.7, 5.22], [4.33, 11.7, 5.23], [0.01, 9.35, 5.98], [8.68, 9.34, 5.98], [2.89, 9.35, 5.98], [5.78, 9.32, 5.99], [4.33, 14.04, 6.86], [7.23, 14.04, 6.85], [10.12, 14.05, 6.86], [1.45, 14.07, 6.89], [0.02, 11.71, 7.76], [5.78, 11.67, 7.75], [2.9, 11.71, 7.78], [8.66, 11.7, 7.75], [7.24, 9.31, 8.46], [4.33, 9.31, 8.46], [10.13, 9.34, 8.48], [1.44, 9.33, 8.48], [5.78, 14.02, 9.32], [8.65, 14.04, 9.37], [2.92, 14.1, 9.44], [0.01, 14.08, 9.43], [1.52, 11.78, 10.4], [10.04, 11.78, 10.34], [7.18, 11.73, 10.46], [4.36, 11.73, 10.49], [8.67, 9.34, 10.86], [2.9, 9.29, 10.85], [5.78, 9.32, 10.89], [0.01, 9.43, 10.94], [1.58, 14.13, 11.92], [4.34, 14.04, 11.92], [7.19, 14.06, 11.91], [9.98, 14.11, 11.9], [-0.0, 11.91, 12.93], [7.15, 9.49, 13.17], [4.39, 9.5, 13.15], [10.06, 9.43, 13.24], [1.48, 9.46, 13.22], [8.57, 11.93, 13.67], [2.95, 11.92, 13.67], [5.76, 12.0, 13.68], [10.17, 7.12, 14.65], [1.38, 7.1, 14.62], [4.37, 7.17, 14.63], [7.19, 7.19, 14.69], [2.9, 9.56, 15.55], [8.64, 9.57, 15.57], [5.77, 9.56, 15.58], [-0.0, 9.52, 15.59], [10.12, 11.92, 16.21], [1.42, 11.91, 16.23], [4.32, 11.92, 16.3], [7.21, 11.94, 16.28], [-0.01, 7.16, 17.16], [5.77, 7.17, 17.16], [2.88, 7.17, 17.15], [8.67, 7.18, 17.18], [10.1, 9.52, 18.04], [1.44, 9.52, 18.03], [4.33, 9.53, 18.03], [7.22, 9.53, 18.04], [0.0, 11.89, 18.79], [2.88, 11.89, 18.81], [8.67, 11.89, 18.8], [5.77, 11.91, 18.81], [7.23, 7.2, 19.67], [4.32, 7.19, 19.67], [1.44, 7.18, 19.67], [10.12, 7.18, 19.69], [-0.0, 9.53, 20.56], [5.78, 9.56, 20.56], [8.66, 9.54, 20.58], [2.89, 9.54, 20.57], [4.33, 11.93, 21.28], [7.23, 11.93, 21.28], [1.43, 11.91, 21.29], [10.12, 11.91, 21.29], [5.78, 7.2, 22.14], [2.9, 7.2, 22.19], [8.65, 7.2, 22.19], [-0.0, 7.17, 22.21], [10.06, 9.46, 23.18], [1.49, 9.46, 23.18], [4.36, 9.49, 23.29], [7.2, 9.49, 23.3], [3.64, 4.74, 11.72]]}, "run_times": ["search for forms and paths on the learned potential PET-MAD (241 atoms): 15,552 s on 16 vCPUs (AMD EPYC).", "r²SCAN relaxations of forms, paths and saddles in the DFT code, 43 runs (241 atoms): 58 to 1,079 s each on 16 vCPUs (AMD EPYC, AMD EPYC 9755, Intel Xeon, Intel Xeon 6975P-C).", "search for forms and paths on the learned potential PET-MAD, 16 runs (109 to 241 atoms): 4 to 5,046 s each on 8 vCPUs (AMD EPYC, Intel Xeon).", "r²SCAN single point, with a search for lower electronic states, in the DFT code, 20 runs (240 to 241 atoms): 62 to 77 s each on one H100.", "PBEsol stresses of the perfect crystal, for its lattice, in the DFT code (4 atoms): 5 s on 16 vCPUs (AMD EPYC).", "PBEsol single point, with a search for lower electronic states, in the DFT code, 5 runs (240 to 241 atoms): 32 to 45 s each on one H100.", "RPBE stresses of the perfect crystal, for its lattice, in the DFT code (4 atoms): 5 s on 16 vCPUs (AMD EPYC).", "RPBE single point, with a search for lower electronic states, in the DFT code, 5 runs (240 to 241 atoms): 34 to 38 s each on one H100.", "r²SCAN relaxations of forms, paths and saddles in the DFT code, 4 runs (109 atoms): 300 to 660 s each on 8 vCPUs (Intel Xeon).", "r²SCAN single point, with a search for lower electronic states, in the DFT code, 5 runs (108 to 109 atoms): 318 to 807 s each on 8 vCPUs (AMD EPYC, Intel Xeon).", "PBEsol single point, with a search for lower electronic states, in the DFT code, 3 runs (108 to 109 atoms): 115 to 207 s each on 8 vCPUs (AMD EPYC, Intel Xeon).", "RPBE single point, with a search for lower electronic states, in the DFT code, 3 runs (108 to 109 atoms): 118 to 182 s each on 8 vCPUs (AMD EPYC, Intel Xeon)."]}